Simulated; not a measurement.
{"material": "Im-3m Nb(110) on P-3m1 Ge₂Sb₂Te₅(0001)", "family": "metals on semiconductors and insulators", "design": {"substrate": "Ge2Sb2Te5", "film": "Nb", "fit": 1}, "method": "One abrupt interface between two stoichiometric slabs in vacuum, at 0 K, with the film strained to the substrate. Indices are on the axes of each space group's standard setting. Each crystal was relaxed beforehand in r²SCAN+rVV10 in VASP. The learned potential PET-MAD ranked its faces and endings, and with D3 chose the arrangement, and but for magnetic metals and some other magnets set the film's thinning and inner displacements and each slab's far face, which DFT holds as they are. r²SCAN+rVV10 in our DFT code (PAW, 480 eV, dipole correction) relaxed up to 6 Å on each side of the interface, and the same atoms of each slab alone, for up to three pairs of endings. The values are those of the pair with the highest work of separation less the cost of its two cuts, which is the potential's less what the bare slabs gain in DFT. Band edges are those of the unstrained bulk crystals in HSE06, plus any spin–orbit shift from r²SCAN in VASP, lined up by the atoms' potentials in each slab's middle, and followed to the interface along any field there.", "check_against_measurements": {"summary": "The barriers were compared with published measurements on 249 pairs, whatever face was measured and with a pair's two barriers related by its measured gap, and were 0.45 eV off for electrons and 0.53 for holes (root mean square), with the largest misses on wide gaps. Their differences between two substrates under one metal beat predicting none, though for electrons only narrowly without the gaps of over 5 eV, but those between two metals on one substrate didn't: they were 0.44 eV off against 0.38, though 70% of those measured at 0.2 eV or more had the right sign. The works were compared with those of 62 pairs, mostly from liquid drops on ceramics or glass and then raised by 28% (the median by which the solid metals' calculated surface energies exceed their liquids' measured surface tensions), and were 0.76 J/m² too high on average, most of all on nitrides, SiC and diamond, and their differences were worse than predicting none (1.04 against 0.54 J/m²). The dipole is unchecked. Where two metals' barriers were calculated to differ by 0.65 eV or more, the measured difference was typically a third of that, so a ranking of metals is the calculation's, and may not hold in real contacts. The 25 electron barriers that were calculated at 0.6 eV or less, with 1.5 eV or more for holes, were 0.5 eV too low on average. About a fifth of the library was added after this comparison: most of its magnets, ordered alloys and semimetals, every crystal of over 24 atoms, and those with Pr, Nd or a noble gas. Eleven electron barriers with those metals, seven of them Cr's, were then 0.77 eV off, or 0.43 without Cr on BN, which was 2.2 eV too low. Three more were stopped unfinished.", "properties": {"electron barrier": {"bar": "missed, with an error in a change of substrate of 0.63 eV, against a bar of 0.40 and 1.31 for predicting no change", "least_change_taken_as_resolved": "0.65 eV"}, "hole barrier": {"bar": "missed, with an error in a change of substrate of 0.80 eV, against a bar of 0.40 and 1.71 for predicting no change", "least_change_taken_as_resolved": "0.8 eV"}}, "failed": {"a barrier's change between two metals on one substrate": "an error of 0.44 eV, against a bar of 0.40 and 0.38 for predicting no change", "work of separation": "an error in a change of 1.04 J/m², against a bar of 0.45 and 0.54 for predicting no change"}}, "known_limit": "Against measurements of liquid metals on crystals with a gap, this method's works of separation did worse than predicting no change. They are those of ideal, clean faces, and can be many times the measured ones, above all on diamond, SiC and nitrides.", "warnings": ["Spin–orbit coupling may close or invert Ge₂Sb₂Te₅'s gap, which these edges don't allow for, so they may be out by a few tenths of an eV.", "Ge₂Sb₂Te₅ is a small ordered cell, which stands for a crystal whose mixed atoms are usually disordered. Its gap and band edges may differ from a random one's by a few tenths of an eV.", "Nothing tests how far the two crystals would react in time, or whether this interface could be grown. Other faces, endings or oxygen contents can give very different values."], "caution": "Some of these results are doubtful; see the notes after them.", "substrate": {"formula": "Ge2Sb2Te5", "space_group": "P-3m1", "lattice_lengths_A": [4.243, 4.243, 17.33], "face": "(0001)", "cells_in_the_ending": 1, "outer_planes_before_relaxing": "Te, Sb at 1.7 Å", "on_the_relaxed_bare_face": "each element's outermost atom lies at a depth of 0.0 Å for Te, 1.7 Å for Sb and 5.4 Å for Ge", "hse06_gap_eV": 0.33, "r2scan_rvv10_gap_without_spin_orbit_coupling_eV": 0.37, "spin_orbit_coupling_included": true, "bare_ionisation_energy_eV": 4.69, "bare_electron_affinity_eV": 4.36}, "film": {"formula": "Nb", "space_group": "Im-3m", "lattice_lengths_A": [3.294, 3.294, 3.294], "face": "(110)", "cells_in_the_ending": 1, "outer_planes_before_relaxing": "Nb, Nb at 2.3 Å", "note": "The lattice lengths are the unstrained crystal's, and the bare levels the strained film's.", "bare_work_function_eV": 4.66}, "fit": "8 cells of Nb(110) on 4 of Ge₂Sb₂Te₅(0001), with [3-31] along [1-100], in 62.4 Å² and 112 atoms; the film is strained by +3.6% and −1.9% in the plane and −1.3% along its normal", "values": {"electron_barrier_eV": -0.09, "hole_barrier_eV": 0.43, "work_of_separation_J_per_m2": 2.09, "shortest_distance_across_A": 2.71, "interface_dipole_eV": 0.39}, "standard_errors": {"electron_barrier_eV": 0.2, "hole_barrier_eV": 0.2, "interface_dipole_eV": 0.2}, "definitions": {"electron_barrier_eV": "The substrate's conduction edge less the Fermi level.", "hole_barrier_eV": "The Fermi level less the substrate's valence edge.", "work_of_separation_J_per_m2": "The energy to part the interface into two relaxed slabs, with the film still strained.", "shortest_distance_across_A": "The shortest distance between an atom of the substrate and one of the film.", "interface_dipole_eV": "How far joining raises the film's levels against the substrate's, from where a common vacuum level puts them.", "standard_errors": "Rough allowances for tied endings, a field in a slab, charge in r²SCAN's bands or a semimetal's gap on the k-mesh. They aren't statistical, and leave out the method's own error."}, "search": ["the learned potential PET-MAD, with D3's dispersion, relaxed 32 placings, and has a work of separation of 2.17 J/m² for this one", "Ge₂Sb₂Te₅ ends, before relaxing and in one cell of its face, in Te, Sb at 1.7 Å"], "other_endings": [], "bonding": "shortest distance across 2.71 Å (Nb–Te, the film's atom first); contacts within 1.17 times their covalent radii and 0.7 Å of both atoms' shortest: Nb–Te 22.4 per nm² at 2.71–3.14 Å", "structure": {"cell_A": [[0.0, 7.35, 0.0], [-8.487, 0.0, 0.0], [0.0, 0.0, 57.6]], "symbols": "Te Sb Te Ge Te Ge Te Sb Te Te Sb Te Ge Te Ge Te Sb Te Te Sb Te Ge Te Ge Te Sb Te Te Sb Te Ge Te Ge Te Sb Te Te Sb Te Ge Te Ge Te Sb Te Te Sb Te Ge Te Ge Te Sb Te Te Sb Te Ge Te Ge Te Sb Te Te Sb Te Ge Te Ge Te Sb Te Nb Nb Nb Nb Nb Nb Nb Nb Nb Nb Nb Nb Nb Nb Nb Nb Nb Nb Nb Nb Nb Nb Nb Nb Nb Nb Nb Nb Nb Nb Nb Nb Nb Nb Nb Nb Nb Nb Nb Nb", "substrate_atoms": 72, "positions_from_the_learned_potential_A": [[-2.12, 1.23, 6.98], [-4.24, 0.0, 8.69], [-4.24, 2.45, 10.7], [-2.12, 1.22, 12.36], [-4.24, -0.0, 14.08], [-4.24, 2.45, 15.8], [-2.12, 1.22, 17.46], [-4.24, -0.0, 19.49], [-4.24, 2.45, 21.19], [-2.12, 1.22, 24.3], [-4.24, -0.0, 26.0], [-4.24, 2.45, 28.03], [-2.12, 1.22, 29.69], [-4.24, -0.0, 31.41], [-4.24, 2.45, 33.13], [-2.2, 1.18, 34.95], [-4.35, 0.76, 36.95], [-3.61, 4.94, 39.42], [-4.24, 4.9, 6.98], [-6.36, 3.68, 8.69], [-6.36, 6.13, 10.7], [-4.24, 4.9, 12.36], [-6.36, 3.67, 14.08], [-6.36, 6.12, 15.8], [-4.24, 4.9, 17.46], [-6.36, 3.67, 19.49], [-6.36, 6.12, 21.19], [-4.24, 4.9, 24.3], [-6.36, 3.67, 26.0], [-6.36, 6.12, 28.03], [-4.24, 4.9, 29.69], [-6.36, 3.67, 31.41], [-6.36, 6.12, 33.13], [-4.19, 4.86, 34.93], [-5.75, 3.27, 36.88], [-6.96, 1.08, 39.4], [-6.36, 1.23, 6.98], [-8.48, 0.0, 8.69], [-8.48, 2.45, 10.7], [-6.36, 1.22, 12.36], [0.0, 0.0, 14.08], [0.0, 2.45, 15.8], [-6.36, 1.22, 17.46], [0.0, 0.0, 19.49], [0.0, 2.45, 21.19], [-6.36, 1.22, 24.3], [0.0, 0.0, 26.0], [0.0, 2.45, 28.03], [-6.36, 1.22, 29.69], [0.0, 0.0, 31.41], [0.0, 2.45, 33.13], [-6.41, 1.24, 34.85], [-0.6, 6.96, 36.89], [-8.19, 4.62, 39.22], [-8.48, 4.9, 6.98], [-2.12, 3.68, 8.69], [-2.12, 6.13, 10.7], [0.0, 4.9, 12.36], [-2.12, 3.67, 14.08], [-2.12, 6.12, 15.8], [0.0, 4.9, 17.46], [-2.12, 3.67, 19.49], [-2.12, 6.12, 21.19], [0.0, 4.9, 24.3], [-2.12, 3.67, 26.0], [-2.12, 6.12, 28.03], [0.0, 4.9, 29.69], [-2.12, 3.67, 31.41], [-2.12, 6.12, 33.13], [-8.43, 4.92, 34.8], [-1.98, 4.42, 36.91], [-2.3, 1.36, 39.18], [-7.93, 6.21, 50.62], [-1.03, 6.66, 48.42], [-7.93, 6.2, 46.1], [-1.04, 6.67, 43.75], [-7.91, 6.28, 41.48], [-0.5, 1.61, 50.62], [-2.09, 2.07, 48.42], [-0.5, 1.61, 46.1], [-2.09, 2.09, 43.71], [-0.48, 1.63, 41.37], [-1.56, 4.37, 50.62], [-3.15, 4.83, 48.42], [-1.56, 4.36, 46.1], [-3.14, 4.81, 43.78], [-1.58, 4.38, 41.37], [-2.63, 7.12, 50.62], [-4.21, 0.23, 48.42], [-2.62, 7.12, 46.1], [-4.15, 0.23, 43.89], [-2.66, 7.07, 41.46], [-3.69, 2.53, 50.62], [-5.27, 2.99, 48.42], [-3.68, 2.53, 46.1], [-5.27, 2.99, 43.83], [-3.7, 2.55, 41.43], [-4.75, 5.29, 50.62], [-6.34, 5.74, 48.42], [-4.74, 5.28, 46.1], [-6.39, 5.75, 43.89], [-4.89, 5.29, 41.76], [-5.81, 0.69, 50.62], [-7.4, 1.15, 48.42], [-5.8, 0.69, 46.1], [-7.42, 1.18, 43.79], [-5.69, 0.69, 41.75], [-6.87, 3.45, 50.62], [-8.46, 3.91, 48.42], [-6.87, 3.45, 46.1], [-8.47, 3.9, 43.73], [-6.86, 3.42, 41.47]], "relaxed_positions_A": [[-2.12, 1.23, 6.98], [-4.24, 0.0, 8.69], [-4.24, 2.45, 10.7], [-2.12, 1.22, 12.36], [-4.24, 0.0, 14.08], [-4.24, 2.45, 15.8], [-2.12, 1.22, 17.46], [-4.24, 0.0, 19.49], [-4.24, 2.45, 21.19], [-2.12, 1.22, 24.3], [-4.24, 0.0, 26.0], [-4.24, 2.45, 28.03], [-2.12, 1.22, 29.69], [-4.24, 0.0, 31.41], [-4.24, 2.45, 33.13], [-2.2, 1.18, 34.91], [-4.35, 0.75, 36.91], [-3.62, 4.82, 39.39], [-4.24, 4.9, 6.98], [-6.36, 3.68, 8.69], [-6.36, 6.13, 10.7], [-4.24, 4.9, 12.36], [-6.36, 3.67, 14.08], [-6.36, 6.12, 15.8], [-4.24, 4.9, 17.46], [-6.36, 3.67, 19.49], [-6.36, 6.12, 21.19], [-4.24, 4.9, 24.3], [-6.36, 3.67, 26.0], [-6.36, 6.12, 28.03], [-4.24, 4.9, 29.69], [-6.36, 3.67, 31.41], [-6.36, 6.12, 33.13], [-4.2, 4.86, 34.89], [-5.74, 3.26, 36.9], [-7.01, 1.17, 39.41], [-6.36, 1.23, 6.98], [-8.48, 0.0, 8.69], [-8.48, 2.45, 10.7], [-6.36, 1.22, 12.36], [0.0, 0.0, 14.08], [0.0, 2.45, 15.8], [-6.36, 1.22, 17.46], [0.0, 0.0, 19.49], [0.0, 2.45, 21.19], [-6.36, 1.22, 24.3], [0.0, 0.0, 26.0], [0.0, 2.45, 28.03], [-6.36, 1.22, 29.69], [0.0, 0.0, 31.41], [0.0, 2.45, 33.13], [-6.44, 1.25, 34.8], [-0.64, 6.98, 37.01], [-8.24, 4.69, 39.17], [-8.48, 4.9, 6.98], [-2.12, 3.68, 8.69], [-2.12, 6.13, 10.7], [0.0, 4.9, 12.36], [-2.12, 3.67, 14.08], [-2.12, 6.12, 15.8], [0.0, 4.9, 17.46], [-2.12, 3.67, 19.49], [-2.12, 6.12, 21.19], [0.0, 4.9, 24.3], [-2.12, 3.67, 26.0], [-2.12, 6.12, 28.03], [0.0, 4.9, 29.69], [-2.12, 3.67, 31.41], [-2.12, 6.12, 33.13], [-8.42, 4.86, 34.71], [-1.96, 4.43, 36.82], [-2.26, 1.29, 39.08], [-7.92, 6.24, 50.57], [-1.02, 6.7, 48.37], [-7.92, 6.23, 46.05], [-1.03, 6.7, 43.69], [-7.88, 6.32, 41.43], [-0.5, 1.64, 50.57], [-2.08, 2.1, 48.37], [-0.49, 1.64, 46.05], [-2.08, 2.12, 43.72], [-0.54, 1.67, 41.4], [-1.56, 4.4, 50.57], [-3.14, 4.86, 48.37], [-1.55, 4.4, 46.05], [-3.14, 4.84, 43.76], [-1.55, 4.41, 41.38], [-2.62, 7.16, 50.57], [-4.21, 0.26, 48.37], [-2.61, 7.15, 46.05], [-4.15, 0.25, 43.85], [-2.69, 7.08, 41.37], [-3.68, 2.56, 50.57], [-5.27, 3.02, 48.37], [-3.67, 2.56, 46.05], [-5.27, 3.02, 43.77], [-3.66, 2.56, 41.42], [-4.74, 5.32, 50.57], [-6.33, 5.78, 48.37], [-4.74, 5.32, 46.05], [-6.39, 5.79, 43.87], [-4.91, 5.33, 41.74], [-5.8, 0.73, 50.57], [-7.39, 1.18, 48.37], [-5.8, 0.72, 46.05], [-7.41, 1.2, 43.76], [-5.65, 0.72, 41.71], [-6.86, 3.48, 50.57], [-8.45, 3.94, 48.37], [-6.86, 3.48, 46.05], [-8.47, 3.92, 43.73], [-6.89, 3.47, 41.43]], "largest_force_eV_per_A": 0.049}, "notes_on_the_results": {"warnings": ["The Fermi level has reached r²SCAN's own conduction band, whose carriers hold it back, so the barriers are less sure. The edges are read just behind the relaxed atoms.", "A negative barrier's size isn't reliable, since the edges were corrected after the charge had settled, and the k-mesh misses the band's extremum. It means that there is little or no barrier, and that the other is about the gap.", "The joined cell has rearranged, moving an atom of Te in Ge₂Sb₂Te₅ by 2.6 Å, and another search could end elsewhere."]}, "run_times": ["structure search with the learned potential PET-MAD and D3 (112 atoms): 210 s on 16 vCPUs (AMD EPYC).", "r²SCAN+rVV10 potentials and edges of a bulk crystal in our DFT code (9 atoms): 9 s on 16 vCPUs (AMD EPYC).", "HSE06 band edges of a bulk crystal in our DFT code (9 atoms): 17 s on 16 vCPUs (AMD EPYC).", "r²SCAN+rVV10 relaxation of a slab in our DFT code, 3 runs (40 to 112 atoms): 33 to 261 s each on 16 vCPUs (AMD EPYC).", "r²SCAN+rVV10 single point of a slab in our DFT code, 3 runs (40 to 112 atoms): 13 to 344 s each on 16 vCPUs (AMD EPYC, Intel Xeon)."]}